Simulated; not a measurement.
{"reaction": "Rh(EtCp)(CO)2 + F → Rh(cyclo[C(CH2CH2)CHCHCHCH])(CO)2 + HF", "what": "Abstraction in the gas: F takes H from C.", "abbreviations": {"EtCp": "ethylcyclopentadienyl, C7H9"}, "about": "One reaction of two uncharged molecules in the gas. The first is a precursor for atomic layer or chemical vapour deposition, a fragment of one or the product of its earlier exchanges, and the other a co-reactant, etchant, by-product or radical that it may meet. Such reactions run where doses overlap, and are only analogues of those on a surface. The reaction was listed by rule, so the same pair may react faster in another way, and its molecules may never have been made. Each is taken as a monomer, though some, such as BH3 and many of Al's, dimerise. Formulas show which atoms are joined, and no multiple bonds.", "method": {"program": "PySCF 2.15.1, in Gaussian basis sets with density fitting. Elements beyond Kr have scalar-relativistic core potentials, and lighter ones no relativity.", "search": "The learned potential OrbMol-v2 searched each molecule's shapes, conformers and spins. It sought the path from random guesses with the bonds half made, and by drawing the free molecules together, and followed each saddle down on both sides. Isomers of one complex are taken to interconvert freely.", "structures": "The lowest few forms of each molecule and the lowest path's saddles were relaxed in ωB97X-D3(BJ), in def2-TZVP with def2-SVP on C and H. So were that path's intermediates, and the reactants' complex and the deepest one where the potential binds them by over 34 kJ/mol, in one whole spin. That functional also gave the harmonic vibrations (by finite differences), the dipoles, the Mayer bond orders and the Hirshfeld charges, whose free atoms are spherical, spin-restricted Hartree–Fock ones.", "energies": "Single points on those structures in def2-TZVPD, with no counterpoise correction. ωB97M-V is the main method, and each molecule has the spin that is lowest in it. Open shells are unrestricted, and so is a singlet saddle, pair's complex or molecule with a partly filled d shell, where ωB97X-D3(BJ) finds that lower. Those states were tested for stability only in that functional, from which the others start. The d⁰ molecules of Cr, Ru and Os were tested too, unless a doubt says otherwise, but are taken as open shells only where all four functionals prefer that by 8 kJ/mol or more, since exact exchange favours it. Other singlet molecules are restricted and untested. r²SCAN has no exact exchange, and usually puts barriers too low. Spin–orbit coupling is left out, but for the levels of free O, OH and halogen atoms, which are from separate first-order PBE0 runs in our DFT code.", "thermal_terms": "Ideal gases at 1 bar, of rigid rotors with unscaled harmonic vibrations, each in one conformer. The entropy of modes under about 100 cm⁻¹ is damped by Grimme's formula. All the methods share these terms.", "rates": "Transition-state theory from the free reactants over each saddle, with Eckart's tunnelling. That is in series with their meeting, as hard spheres 5 Å across, and with the products' parting, by detailed balance with such a meeting (or for a single product, with its falling apart at kT/h). They're forward rates, in the limit of high pressure, with any complex in a steady state. An error of 10 kJ/mol changes one eightfold at 300 °C. The shared entropies' error can be tenfold too, and isn't in the spread."}, "known_errors": ["Against measurements on small molecules, ωB97M-V missed three of our five marks. Its reaction enthalpies are off by 7 kJ/mol on average (8%) in 27 cases with no transition metal, which passed, and by 20 (24%) in 14 with one, which missed. Its 16 rates of abstraction are off threefold on average, which passed. Its 12 other rates are off twentyfold, and their changes between like cases by 106%, which missed. The worst are its only two of transition metals: Ti(NMe2)4 with NH3 is ten million times too slow, for no known reason, and Fe(CO)4 with H2, which changes spin, 20,000 times too fast. Its 20 activation energies are off by 7 kJ/mol (42%), which missed. In that order CCSD(T), which lacks that Ti case, is off by 6%, 16%, elevenfold, eightfold and 21%. Four more cases have no calculated rate. Nearly all the rates are of silanes and germanes, and none is of Mo, W, Ru, Rh or Ir, nor of an exchange between centres, a silylation, an addition to an oxo or a transfer of O.", "In 47 random cases with a rate, most of them small, a separate search from other random starts gave one over ten times higher in 1 (2%), by 300,000 times, and over ten times lower in 2.", "DFT refines only the potential's lowest saddle for a stage, unless that fails. "], "molecules": {"Rh(EtCp)(CO)2": {"spin": "singlet", "reacting_bonds": ["C–H 1.10 Å, order 0.97"], "charges_e": ["Rh +0.21", "C -0.12"], "dipole_D": 2.66, "symmetry_number": 1}, "F": {"spin": "doublet", "dipole_D": 0.0, "symmetry_number": 1}, "Rh(cyclo[C(CH2CH2)CHCHCHCH])(CO)2": {"spin": "doublet", "charges_e": ["Rh +0.21"], "dipole_D": 2.63, "symmetry_number": 1}, "HF": {"spin": "singlet", "reacting_bonds": ["F–H 0.93 Å, order 0.97"], "charges_e": ["F -0.22"], "dipole_D": 1.9, "symmetry_number": 1}}, "reaction_enthalpy_at_298_K_kJ_mol": {"ωB97M-V": -137.4, "PW6B95-D3(BJ)": -137.8, "PBE0-D3(BJ)": -139.9, "r²SCAN-D4": -152.8, "range": "15.4 kJ/mol, 11% of their mean size", "signs": "agree"}, "of_which_zero_point_kJ_mol": -15.6, "reaction_entropy_at_298_K_J_mol_K": 24.8, "ωB97M-V_reaction_free_energy_at_1_bar_kJ_mol": {"100 °C": -146.8, "200 °C": -149.7, "300 °C": -152.8, "400 °C": -155.9}, "paths": [{"whole_spin": "doublet", "tries": 88, "path": "The lowest found. A lower one may exist.", "stages": [{"no_barrier": "On the potential the free reactants can fall together into the products' complex with no barrier. ωB97X-D3(BJ) single points at 18 places on that approach, from +8 to -119 kJ/mol over those molecules in their lowest spins, show none over 4 kJ/mol, though one between two of them wouldn't show, and that functional and basis tend to bind more than ωB97M-V does."}], "lowest_complexes_found": [{"what": "the reactants' complex", "enthalpy_over_the_free_reactants_at_298_K_kJ_mol": {"ωB97M-V": -199.3, "PW6B95-D3(BJ)": -194.4, "PBE0-D3(BJ)": -180.9, "r²SCAN-D4": -201.6, "range": "20.7 kJ/mol, 11% of their mean size", "signs": "agree"}, "entropy_at_298_K_J_mol_K": -118.6, "parting": ["C–H 1.10 Å, order 0.96"], "forming": ["F–H 2.47 Å, order 0.03"], "other_bonds_between_the_two": ["Rh–F 2.21 Å, order 0.61"], "charge_on_the_first_reactants_atoms_e": 0.45, "spin_on_them": 0.78}]}], "rates": {"no_saddle": "The methods enter only by the reaction's free energy, so their agreement says nothing of the rate's error.", "°C": [100, 200, 300, 400], "log10_rate_constant_cm3_per_molecule_and_s": {"hard spheres": [-9.3, -9.2, -9.2, -9.2]}, "ωB97M-V_log10_chance_per_collision": [0.0, 0.0, 0.0, 0.0], "ωB97M-V_limited_at_300_°C_by": "the reactants' meeting, so this is only a ceiling, and the need to line up can make the real rate far lower"}, "run_times": ["search over shapes, conformers and spins, with the learned potential OrbMol-v2, 3 runs (2 to 21 atoms): 12 to 160 s each on 4 vCPUs (AMD EPYC).", "ωB97X-D3(BJ) relaxations and vibrations, and single points in four functionals, in PySCF (21 atoms): 4,668 s on 8 vCPUs (AMD EPYC).", "ωB97X-D3(BJ) relaxations and vibrations, and single points in four functionals, in PySCF, 2 runs (1 to 2 atoms): 7 to 10 s each on 4 vCPUs (AMD EPYC, Intel Xeon).", "ωB97X-D3(BJ) relaxations and vibrations, and single points in four functionals, in PySCF (20 atoms): 4,355 s on 16 vCPUs (AMD EPYC).", "search for a reaction's path, with the learned potential OrbMol-v2 (22 atoms): 962 s on 16 vCPUs (AMD EPYC).", "ωB97X-D3(BJ) single points along a path, in PySCF (22 atoms): 2,758 s on 16 vCPUs (Intel Xeon).", "ωB97X-D3(BJ) relaxation of a complex, its vibrations, and single points in four functionals, in PySCF (22 atoms): 4,370 s on 16 vCPUs (AMD EPYC)."]}